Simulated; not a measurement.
{"series": "Ordered monolayers: R = octyl; bare Mo(110); 3.58 molecules per nm²", "what_changes": "the head", "about": "These values are gathered from the members' own records, and the series may have further members that aren't given here. A pair of members is compared in the methods that have both. The methods disagree on it if two put it in opposite orders, each by more than any stated margin, and it's otherwise too close to tell if one is within that margin. Signs are counted likewise. A percentage is null where the mean size is within the margin. Agreement between methods doesn't show that they're right.", "quantities": [{"quantity": "the energy of the equation, per molecule, in eV", "methods_and_checks": ["Plane-wave PAW DFT in VASP 6.6.1, at 0 K with no vibrations. rev-vdW-DF2 relaxed the structures, and r²SCAN+rVV10, optB88-vdW and BEEF-vdW are single points on those. These calculations missed our marks against measured monolayers, as their changes of work function are off by 69 to 87%, mostly too negative, and their energies are unchecked. A second, harder search of 55 random layers found a packing over 0.1 eV lower for 3 of them, by up to 0.3 eV (16%). It moved their changes of work function, which depend strongly on the packing, by about 0.14 eV (12%) on average, and by up to 1.6 eV."], "members": [{"member": "R–COOH → RCOO* + ½ H₂", "note": "A carboxylate has bent over, and binds through its carbon too, with two single C–O bonds. Its dipole is unlike the upright form's.", "rev-vdW-DF2": -2.99, "r²SCAN+rVV10": -3.15, "optB88-vdW": -3.26, "BEEF-vdW": -2.31}, {"member": "R–C≡CH → RCC* + ½ H₂", "rev-vdW-DF2": -4.09, "r²SCAN+rVV10": -4.36, "optB88-vdW": -4.15, "BEEF-vdW": -3.51}, {"member": "R–NH₂ → RNH₂*", "rev-vdW-DF2": -1.74, "r²SCAN+rVV10": -1.83, "optB88-vdW": -2.0, "BEEF-vdW": -1.26}, {"member": "R–OH → RO* + ½ H₂", "rev-vdW-DF2": -2.32, "r²SCAN+rVV10": -2.41, "optB88-vdW": -2.62, "BEEF-vdW": -1.88}, {"member": "R–PO(OH)₂ → RPO₃* + H₂", "rev-vdW-DF2": -3.92, "r²SCAN+rVV10": -4.13, "optB88-vdW": -4.29, "BEEF-vdW": -3.47}, {"member": "R–PO(OH)₂ → RPO₃H* + ½ H₂", "rev-vdW-DF2": -3.27, "r²SCAN+rVV10": -3.45, "optB88-vdW": -3.62, "BEEF-vdW": -2.8}, {"member": "R–SH → RS* + ½ H₂", "rev-vdW-DF2": -3.14, "r²SCAN+rVV10": -3.3, "optB88-vdW": -3.31, "BEEF-vdW": -2.74}, {"member": "R–SO₃H → RSO₃* + ½ H₂", "rev-vdW-DF2": -3.03, "r²SCAN+rVV10": -3.25, "optB88-vdW": -3.38, "BEEF-vdW": -2.66}], "agreement": {"margin": 0.1, "all methods": {"on_each_member's_sign": {"agree": 8, "disagree": 0}, "on_each_pair's_order": {"agree": 23, "disagree": 1, "too_close_to_tell": 4}}, "r²SCAN+rVV10 against rev-vdW-DF2": {"on_each_member's_sign": {"agree": 8, "disagree": 0}, "on_each_pair's_order": {"agree": 26, "disagree": 0, "too_close_to_tell": 2}, "mean_difference": -0.173, "mean_absolute_difference_as_percent_of_the_mean_size": 5.6, "mean_absolute_difference_in_changes_between_members_as_percent_of_their_mean_size": 8.2}, "optB88-vdW against rev-vdW-DF2": {"on_each_member's_sign": {"agree": 8, "disagree": 0}, "on_each_pair's_order": {"agree": 24, "disagree": 1, "too_close_to_tell": 3}, "mean_difference": -0.266, "mean_absolute_difference_as_percent_of_the_mean_size": 8.7, "mean_absolute_difference_in_changes_between_members_as_percent_of_their_mean_size": 13.3}, "BEEF-vdW against rev-vdW-DF2": {"on_each_member's_sign": {"agree": 8, "disagree": 0}, "on_each_pair's_order": {"agree": 24, "disagree": 0, "too_close_to_tell": 4}, "mean_difference": 0.484, "mean_absolute_difference_as_percent_of_the_mean_size": 15.8, "mean_absolute_difference_in_changes_between_members_as_percent_of_their_mean_size": 12.6}}}, {"quantity": "the change of work function, in eV", "methods_and_checks": ["Plane-wave PAW DFT in VASP 6.6.1, at 0 K with no vibrations. rev-vdW-DF2 relaxed the structures, and r²SCAN+rVV10, optB88-vdW and BEEF-vdW are single points on those. These calculations missed our marks against measured monolayers, as their changes of work function are off by 69 to 87%, mostly too negative, and their energies are unchecked. A second, harder search of 55 random layers found a packing over 0.1 eV lower for 3 of them, by up to 0.3 eV (16%). It moved their changes of work function, which depend strongly on the packing, by about 0.14 eV (12%) on average, and by up to 1.6 eV."], "members": [{"member": "R–COOH → RCOO* + ½ H₂", "note": "A carboxylate has bent over, and binds through its carbon too, with two single C–O bonds. Its dipole is unlike the upright form's.", "rev-vdW-DF2": -0.93, "r²SCAN+rVV10": -1.0, "optB88-vdW": -0.88, "BEEF-vdW": -0.77}, {"member": "R–C≡CH → RCC* + ½ H₂", "rev-vdW-DF2": -0.88, "r²SCAN+rVV10": -0.93, "optB88-vdW": -0.85, "BEEF-vdW": -0.74}, {"member": "R–NH₂ → RNH₂*", "rev-vdW-DF2": -2.25, "r²SCAN+rVV10": -2.36, "optB88-vdW": -2.26, "BEEF-vdW": -2.2}, {"member": "R–OH → RO* + ½ H₂", "rev-vdW-DF2": -1.66, "r²SCAN+rVV10": -1.73, "optB88-vdW": -1.65, "BEEF-vdW": -1.57}, {"member": "R–PO(OH)₂ → RPO₃* + H₂", "rev-vdW-DF2": -1.86, "r²SCAN+rVV10": -1.91, "optB88-vdW": -1.81, "BEEF-vdW": -1.65}, {"member": "R–PO(OH)₂ → RPO₃H* + ½ H₂", "rev-vdW-DF2": -1.8, "r²SCAN+rVV10": -1.9, "optB88-vdW": -1.78, "BEEF-vdW": -1.68}, {"member": "R–SH → RS* + ½ H₂", "rev-vdW-DF2": -1.6, "r²SCAN+rVV10": -1.67, "optB88-vdW": -1.56, "BEEF-vdW": -1.46}, {"member": "R–SO₃H → RSO₃* + ½ H₂", "rev-vdW-DF2": -2.73, "r²SCAN+rVV10": -2.85, "optB88-vdW": -2.71, "BEEF-vdW": -2.56}], "agreement": {"margin": 0.3, "all methods": {"on_each_member's_sign": {"agree": 8, "disagree": 0}, "on_each_pair's_order": {"agree": 21, "disagree": 0, "too_close_to_tell": 7}}, "r²SCAN+rVV10 against rev-vdW-DF2": {"on_each_member's_sign": {"agree": 8, "disagree": 0}, "on_each_pair's_order": {"agree": 21, "disagree": 0, "too_close_to_tell": 7}, "mean_difference": -0.08, "mean_absolute_difference_as_percent_of_the_mean_size": 4.7, "mean_absolute_difference_in_changes_between_members_as_percent_of_their_mean_size": 4.3}, "optB88-vdW against rev-vdW-DF2": {"on_each_member's_sign": {"agree": 8, "disagree": 0}, "on_each_pair's_order": {"agree": 21, "disagree": 0, "too_close_to_tell": 7}, "mean_difference": 0.0263, "mean_absolute_difference_as_percent_of_the_mean_size": 1.7, "mean_absolute_difference_in_changes_between_members_as_percent_of_their_mean_size": 3.4}, "BEEF-vdW against rev-vdW-DF2": {"on_each_member's_sign": {"agree": 8, "disagree": 0}, "on_each_pair's_order": {"agree": 21, "disagree": 0, "too_close_to_tell": 7}, "mean_difference": 0.135, "mean_absolute_difference_as_percent_of_the_mean_size": 7.9, "mean_absolute_difference_in_changes_between_members_as_percent_of_their_mean_size": 8.0}}}]}